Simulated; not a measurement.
{"formula": "Gd2Sc2Tl2O", "space_group": "I4/mmm", "property": "magnetic ground state among collinear orders", "method": {"name": "r²SCAN", "program": "dft", "known_error": "On compounds whose moments are Gd's in our tests, it told rightly whether a magnet has a net moment or is an antiferromagnet in 74 of 88, and gave a net moment to 14 of the 68 antiferromagnets. Its competing phases and elements may have used any of our builds. Put on one zero, their energies agreed within 0.13 meV per atom in nine of ten, but about one magnetic run in fifty ended in another state."}, "notes": ["The moments are spins alone, and a site's is that within a sphere whose radius is about 0.4 of its atom's shortest bond.", "The values with spin–orbit coupling rest on a further run, with no atom moved and the spins started along c. All the others leave it out.", "r²SCAN can choose the wrong magnetic order in a metal."], "caution": "Some of these results are doubtful; see the notes after them.", "values": {"magnetic_order": "antiferromagnetic", "kind_of_order_is_decided_in_this_method": true, "net_moment_μB_per_formula_unit": 0.0, "site_moments_μB": {"Gd": [7.06, -7.06]}, "with_spin_orbit": {"sizes_of_spin_moments_μB": {"Gd": 7.04}}, "without_it_on_the_same_k_points": {"sizes_of_spin_moments_μB": {"Gd": 7.06}}, "list_of_orders": [{"order": "the ground state's order (spins opposed in 1/4 of the Gd–Gd pairs at 4.10 Å, half at 4.44 Å and all at 5.40 Å)", "energy_meV_per_magnetic_atom": -6.7}, {"order": "spins opposed in half of the Gd–Gd pairs at 4.10 Å, half at 4.44 Å and none at 5.40 Å", "energy_meV_per_magnetic_atom": -4.7}, {"order": "spins opposed in none of the Gd–Gd pairs at 4.10 Å, none at 4.44 Å and all at 5.40 Å", "energy_meV_per_magnetic_atom": -3.9}, {"order": "spins opposed in half of the Gd–Gd pairs at 4.10 Å, half at 4.44 Å and all at 5.40 Å", "energy_meV_per_magnetic_atom": -3.6}, {"order": "parallel spins", "energy_meV_per_magnetic_atom": 0}]}, "structure": {"cell": {"a": 4.44, "c": 16.108}, "sites": [["Gd", "4e", 0, 0, 0.1665], ["Sc", "4c", 0, 0.5, 0], ["Tl", "4e", 0, 0, 0.3678], ["O", "2a", 0, 0, 0]], "relaxed_in": "r²SCAN", "starting_structure": "a guess, made by putting other elements into another crystal's structure, and relaxing or resizing it with learned potentials"}, "ground_state": {"method": "r²SCAN", "program": "dft", "energy_above_hull_meV_per_atom": 0}, "notes_on_the_results": {"notes": ["By their coarse meshes of k-points, the list's energies can be several meV off.", "Spins are opposed in 1/4 of the Gd–Gd pairs at 4.14 Å and in half at 4.44 Å. The pairs that O bridges at over 140° are Gd–O–Gd at 5.36 Å (180°), all opposed.", "This is the lowest state found from nine collinear starts. The list's distances and energies, per Gd, are from rougher runs with fewer k-points, on the structure relaxed from parallel spins. With the two compared states relaxed and with the full k-points, this state lies 7.8 meV per Gd below parallel spins. The list leaves out further states, from −0.3 up."]}}